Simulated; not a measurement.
{"property": "local vibrational modes of a defect", "host": "rock-salt MgO", "formula": "MgO", "defect": "an interstitial O", "symbol": "O_i", "charge": "0", "space_group_of_the_host": "Fm-3m", "series": ["Local modes of an interstitial atom in rock-salt MgO", "Local modes of O_i in rock-salt MgO, by charge", "Local modes of O_i(0) across hosts"], "method": "Every value is calculated by DFT, and not measured, in the plane-wave PAW program VASP 6.6.1, and is in the meta-GGA r²SCAN unless it's under another method's name. The cell has 78 sites, on the lattice of r²SCAN in our DFT code, with one mean-value k-point, a cutoff of 500 eV and the PAW files Mg and O_GW_new. Each run began with a rough one in PBEsol. The form and spin that it starts from were the lowest at this charge in HSE06, in a search of many sites, shapes and spins in our DFT code, in which this charge is stable for some Fermi levels. That leaves out states whose carrier spreads into the host's bands. Such a search misses a lower form in about 4% of cases. r²SCAN relaxed that start, and moved the light atom (O#1) by ±0.02 Å along three axes. The other force constants began as the perfect supercell's in r²SCAN, with guessed springs for new bonds. Those that a local mode needs were then calculated, by further moves along it, until at least 95% of it lay along calculated moves. That analysis is by our own code. To compare methods, the screened hybrid HSE06 and the GGAs PBEsol and RPBE were each set to relax the defect in that cell, and to move it there along the highest of those modes, up to three (only the highest of a degenerate set), allowing for a small change in their shape. All keep that one lattice. Each method's own would change its values. There is no dispersion term, spin–orbit coupling, temperature or zero-point expansion of the lattice.", "lab_check": "For modes of heavier atoms, r²SCAN passed a check against 45 measured lines in semiconductors, with none in an oxide. It found no mode for one. Its harmonic values of the rest were 2.0% off on average and 9% at worst, and its changes between defects in one host were 8% off, with the right sign in 269 of the 270 that were over 3%. HSE06 was about 2% off, and PBEsol and RPBE 3 to 4% too low. Over both H and heavier atoms, 45 isotope shifts were 4.6% off. Most of the measured lines were read in abstracts, reviews and tables, and no mode in a gap of the host's bands was among them.", "known_error": "In 95 defects in oxides, nitrides and other crystals with wide gaps, a cell of about twice this size changed local modes by 0.5% on average and 2.6% at most, but for one that relaxed otherwise. A 2×2×2 k-mesh changed those of about 120 defects by 0.2% on average and 3% at most. Harder PAW files at 950 eV changed 115 defects' modes by 0.5% on average and 7% at most. Moving every atom changed three defects' by at most 0.2%. A mode near a band's edge can count as local in one cell and not in another, and one can be missed if it's weakly localised, above all in a gap, or if it lies mostly on a displaced neighbour. Under 1,000 cm⁻¹ HSE06's values, which come from its forces, are now and then rough. ", "definitions": "A local mode here lies outside the perfect crystal's phonon bands (over 1% above their top, or in a gap and 2.5% clear of them), and has at least 30% of its kinetic energy on the light atoms and their neighbours. The defect's other atoms may have modes of their own, which are given apart, and only where they were calculated and lie over 2% above the bands. The point group is that of the atoms within about 3 Å of the defect, to 0.05 Å. Modes that it makes degenerate are given as one, at their mean, since the cell's shape and its k-points can split them, and can lower the point group too. Wavenumbers are harmonic unless they're called anharmonic, and are for each element's commonest isotope. Whether a mode shows in infrared absorption or Raman scattering isn't calculated. A light atom's force constants and own wavenumbers are with every other atom held, along its three principal axes, and aren't lines of a spectrum. Its quartiles are those of the wavenumbers among which its kinetic energy along that axis is shared once all atoms move. Inside the host's bands these are rough, since they rest mostly on the perfect crystal's force constants, and are no sharp lines. A small v is a vacancy.", "structure_in_r²SCAN": {"shape": "One O lies 0.71 Å from a 6-fold site of O, with 1 O at 1.42 Å and 3 Mg at 1.92 Å.", "point_group": "D3d", "atoms_Å": {"O#1": "0.000 0.000 0.000", "O#2": "0.817 -0.822 -0.826", "Mg#3": "0.395 -0.399 1.836", "Mg#4": "-1.837 -0.395 -0.399", "Mg#5": "0.398 1.835 -0.400"}, "largest_force_left_eV/Å": 0.004}, "electrons_in_r²SCAN": {"net_spin_μB": 0, "least_gap_within_one_spin_at_the_k_point_eV": 6.01, "energies_of_other_net_spins_above_it_unrelaxed_eV": {"2 μB": 5.25}}, "top_of_the_host's_phonon_bands_in_r²SCAN": "703 cm⁻¹, from the force constants of a perfect cell of 160 sites. Those lack the long-range field of the longest longitudinal optical waves, which may lie higher, or in a gap. Without that field a gap among the optical bands can also close, and a mode in it then isn't listed.", "local_modes": [{"r²SCAN_wavenumber_cm⁻¹": 1107, "degeneracy": 1, "lies": "57% above the host's phonon bands", "motion": "It mainly stretches O#2–O#1.", "shares_of_its_kinetic_energy": {"O#2": 0.5, "O#1": 0.49}, "moves_for_a_longest_of_1": {"O#1": "-0.57 0.58 0.58", "O#2": "0.57 -0.58 -0.58"}, "changes_of_bonds_with_those_moves": {"O#1–O#2": 2.0, "O#1–Mg#5": -0.35, "O#1–Mg#3": -0.36, "O#1–Mg#4": -0.35}, "direction_of_O#1's_move": "0° from a ⟨111⟩ direction", "isotopes_in_r²SCAN": [{"change": "¹⁸O in place of ¹⁶O at O#1", "wavenumber_cm⁻¹": 1076, "shift_cm⁻¹": -30.7}, {"change": "¹⁸O in place of ¹⁶O at O#2", "wavenumber_cm⁻¹": 1076, "shift_cm⁻¹": -30.7}], "by_method_cm⁻¹": {"r²SCAN": 1107, "HSE06": 1189, "PBEsol": 1088, "RPBE": 1082}, "methods'_range_as_%_of_their_mean": 9.6}], "light_atoms_in_r²SCAN": [{"atom": "O#1", "neighbours_Å": {"O#2": 1.423, "Mg#5": 1.92, "Mg#3": 1.92, "Mg#4": 1.921}, "principal_axes": [{"axis": "-0.57 0.58 0.58", "force_constant_eV/Å²": 40.1, "own_wavenumber_cm⁻¹": 826, "quartiles_cm⁻¹": [340, 670, 1110]}, {"axis": "0.08 -0.66 0.74", "force_constant_eV/Å²": 14.6, "own_wavenumber_cm⁻¹": 499, "quartiles_cm⁻¹": [260, 570, 620]}, {"axis": "0.81 0.47 0.33", "force_constant_eV/Å²": 14.5, "own_wavenumber_cm⁻¹": 496, "quartiles_cm⁻¹": [250, 560, 610]}]}], "bonds_by_method_Å": {"O#1–O#2": {"r²SCAN": 1.423, "HSE06": 1.398, "PBEsol": 1.421, "RPBE": 1.429}}, "host_crystal": {"primitive_cell_Å": ["2.1019 -2.1019 0.0000", "-2.1019 0.0000 -2.1019", "2.1019 2.1019 0.0000"], "supercell_matrices": {"78 sites": [[-1, 3, 1], [1, 3, 4], [4, 3, 2]]}}, "run_times": ["r²SCAN relaxation, force constants and local modes, in VASP, in the small cell (79 atoms): 676 s on 16 vCPUs (AMD EPYC).", "HSE06 relaxation and displacements, in VASP, in the small cell (79 atoms): 876 s on 32 vCPUs (AMD EPYC).", "PBEsol relaxation and displacements, in VASP, in the small cell (79 atoms): 157 s on 16 vCPUs (AMD EPYC).", "RPBE relaxation and displacements, in VASP, in the small cell (79 atoms): 147 s on 16 vCPUs (AMD EPYC).", "r²SCAN single point at another spin, in VASP, in the small cell (79 atoms): 163 s on 16 vCPUs (Intel Xeon)."]}